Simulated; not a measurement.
{"material": "P6₃/mmc Nb₄AlC₃(0001) on P6₃/m Ba₄Ta₂O₉(0001)", "family": "metals on semiconductors and insulators", "design": {"substrate": "Ba4Ta2O9", "film": "Nb4AlC3", "fit": 1}, "method": "One abrupt interface between two stoichiometric slabs in vacuum, at 0 K, with the film strained to the substrate. Indices are on the axes of each space group's standard setting. Each crystal was relaxed beforehand in r²SCAN+rVV10 in VASP. The learned potential PET-MAD ranked its faces and endings, and with D3 chose the arrangement, and but for magnetic metals and some other magnets set the film's thinning and inner displacements and each slab's far face, which DFT holds as they are. r²SCAN+rVV10 in our DFT code (PAW, 480 eV, dipole correction) relaxed up to 6 Å on each side of the interface, and the same atoms of each slab alone, for up to three pairs of endings. The values are those of the pair with the highest work of separation less the cost of its two cuts, which is the potential's less what the bare slabs gain in DFT. Band edges are those of the unstrained bulk crystals in HSE06, plus any spin–orbit shift from r²SCAN in VASP, lined up by the atoms' potentials in each slab's middle, and followed to the interface along any field there.", "check_against_measurements": {"summary": "The barriers were compared with published measurements on 249 pairs, whatever face was measured and with a pair's two barriers related by its measured gap, and were 0.45 eV off for electrons and 0.53 for holes (root mean square), with the largest misses on wide gaps. Their differences between two substrates under one metal beat predicting none, though for electrons only narrowly without the gaps of over 5 eV, but those between two metals on one substrate didn't: they were 0.44 eV off against 0.38, though 70% of those measured at 0.2 eV or more had the right sign. The works were compared with those of 62 pairs, mostly from liquid drops on ceramics or glass and then raised by 28% (the median by which the solid metals' calculated surface energies exceed their liquids' measured surface tensions), and were 0.76 J/m² too high on average, most of all on nitrides, SiC and diamond, and their differences were worse than predicting none (1.04 against 0.54 J/m²). The dipole is unchecked. Where two metals' barriers were calculated to differ by 0.65 eV or more, the measured difference was typically a third of that, so a ranking of metals is the calculation's, and may not hold in real contacts. The 25 electron barriers that were calculated at 0.6 eV or less, with 1.5 eV or more for holes, were 0.5 eV too low on average. About a fifth of the library was added after this comparison: most of its magnets, ordered alloys and semimetals, every crystal of over 24 atoms, and those with Pr, Nd or a noble gas. Eleven electron barriers with those metals, seven of them Cr's, were then 0.77 eV off, or 0.43 without Cr on BN, which was 2.2 eV too low. Three more were stopped unfinished.", "properties": {"electron barrier": {"bar": "missed, with an error in a change of substrate of 0.63 eV, against a bar of 0.40 and 1.31 for predicting no change", "least_change_taken_as_resolved": "0.65 eV"}, "hole barrier": {"bar": "missed, with an error in a change of substrate of 0.80 eV, against a bar of 0.40 and 1.71 for predicting no change", "least_change_taken_as_resolved": "0.8 eV"}}, "failed": {"a barrier's change between two metals on one substrate": "an error of 0.44 eV, against a bar of 0.40 and 0.38 for predicting no change", "work of separation": "an error in a change of 1.04 J/m², against a bar of 0.45 and 0.54 for predicting no change"}}, "known_limit": "Against measurements of liquid metals on crystals with a gap, this method's works of separation did worse than predicting no change. They are those of ideal, clean faces, and can be many times the measured ones, above all on diamond, SiC and nitrides.", "warnings": ["Only those faces of Ba₄Ta₂O₉ that have small cells were tried, so it may have one of lower energy.", "Nothing tests how far the two crystals would react in time, or whether this interface could be grown. Other faces, endings or oxygen contents can give very different values."], "caution": "Some of these results are doubtful; see the notes after them.", "substrate": {"formula": "Ba4Ta2O9", "space_group": "P6_3/m", "lattice_lengths_A": [6.069, 6.069, 16.417], "face": "(0001)", "cells_in_the_ending": 2, "outer_planes_before_relaxing": "Ba, O₆ at 1.8 Å, Ba₂ at 2.2 Å, Ta₂ at 2.6 Å", "on_the_relaxed_bare_face": "each element's outermost atom lies at a depth of 0.0 Å for Ba, 1.3 Å for O and 2.3 Å for Ta", "hse06_gap_eV": 5.6, "r2scan_rvv10_gap_without_spin_orbit_coupling_eV": 4.56, "spin_orbit_coupling_included": true, "bare_ionisation_energy_eV": 4.29, "bare_electron_affinity_eV": -1.31}, "film": {"formula": "Nb4AlC3", "space_group": "P6_3/mmc", "lattice_lengths_A": [3.135, 3.135, 24.262], "face": "(0001)", "cells_in_the_ending": 1, "outer_planes_before_relaxing": "Nb, C at 1.2 Å, Nb at 2.5 Å", "on_the_relaxed_bare_face": "each element's outermost atom lies at a depth of 0.0 Å for Nb, 1.2 Å for C and 10.0 Å for Al", "note": "The lattice lengths are the unstrained crystal's, and the bare levels the strained film's.", "bare_work_function_eV": 4.65}, "fit": "8 cells of Nb₄AlC₃(0001) on 2 of Ba₄Ta₂O₉(0001), with [11-20] along [11-20], in 63.8 Å² and 154 atoms; the film is strained by −3.2% and −3.2% in the plane and +2.6% along its normal", "values": {"electron_barrier_eV": 4.65, "hole_barrier_eV": 0.95, "work_of_separation_J_per_m2": 0.3, "shortest_distance_across_A": 3.05, "interface_dipole_eV": 1.31}, "standard_errors": {}, "definitions": {"electron_barrier_eV": "The substrate's conduction edge less the Fermi level.", "hole_barrier_eV": "The Fermi level less the substrate's valence edge.", "work_of_separation_J_per_m2": "The energy to part the interface into two relaxed slabs, with the film still strained.", "shortest_distance_across_A": "The shortest distance between an atom of the substrate and one of the film.", "interface_dipole_eV": "How far joining raises the film's levels against the substrate's, from where a common vacuum level puts them."}, "search": ["the learned potential PET-MAD, with D3's dispersion, relaxed 32 placings of 2 pairs of endings, and has a work of separation of 0.59 J/m² for this one", "Ba₄Ta₂O₉(0001) is made neutral by a partly filled outer plane, and ends, before relaxing and in 2 cells of its face, in Ba, O₆ at 1.8 Å, Ba₂ at 2.2 Å, Ta₂ at 2.6 Å", "Nb₄AlC₃ ends, before relaxing and in one cell of its face, in Nb, C at 1.2 Å, Nb at 2.5 Å"], "other_endings": ["in the same DFT with Nb₄AlC₃ ending in Al, Nb at 2.3 Å, which ranks 0.18 J/m² behind: electron barrier 4.75 eV, hole barrier 0.85 eV, dipole +0.88 eV and work of separation 0.21 J/m², with a bare work function of 4.32 eV for Nb₄AlC₃ and Al–Ba nearest across (its joined cell's furthest atom, of Ba, moved 0.29 Å)"], "bonding": "shortest distance across 3.05 Å (Nb–Ba, the film's atom first); contacts within 1.17 times their covalent radii and 0.7 Å of both atoms' shortest: Nb–Ba 1.6 per nm² at 3.05 Å", "structure": {"cell_A": [[6.069, 0.0, 0.0], [0.0, 10.513, 0.0], [0.0, 0.0, 50.4]], "symbols": "Ba O O O O O O Ba Ba Ta Ta Ba O O O Ba O O O Ta Ta Ba Ba O O O O O O Ba Ba O O O O O O Ba Ba Ta Ta Ba O O O Ba O O O Ta Ta Ba Ba O O O O O O Ba Ba O O O O O O Ba Ba Ta Ta Ba O O O Ba O O O Ta Ta Ba Ba O O O O O O Ba Al Nb C Nb C Nb C Nb Al Nb C Nb C Nb C Nb Al Nb C Nb C Nb C Nb Al Nb C Nb C Nb C Nb Al Nb C Nb C Nb C Nb Al Nb C Nb C Nb C Nb Al Nb C Nb C Nb C Nb Al Nb C Nb C Nb C Nb", "substrate_atoms": 90, "positions_from_the_learned_potential_A": [[0.04, 10.47, 6.68], [4.8, 9.13, 8.16], [2.01, 10.03, 8.0], [2.61, 7.18, 8.19], [1.55, 4.03, 8.21], [4.76, 4.54, 8.25], [5.71, 1.76, 8.16], [3.03, 1.91, 8.64], [0.04, 6.81, 8.51], [3.09, 8.76, 9.0], [6.05, 3.47, 9.02], [6.07, 0.0, 10.59], [1.6, 8.31, 10.46], [3.35, 10.29, 10.5], [4.21, 7.77, 10.49], [3.04, 5.26, 10.34], [4.61, 2.93, 10.54], [0.26, 5.0, 10.5], [1.18, 2.47, 10.53], [3.03, 8.76, 11.99], [-0.0, 3.5, 11.99], [3.03, 1.75, 12.44], [-0.0, 7.01, 12.44], [2.62, 7.12, 12.83], [4.66, 9.22, 12.83], [1.82, 9.94, 12.83], [5.65, 1.86, 12.83], [1.63, 3.97, 12.83], [4.85, 4.69, 12.83], [0.0, 0.0, 14.61], [3.03, 5.26, 14.61], [3.45, 3.39, 16.38], [1.4, 1.29, 16.38], [4.25, 0.57, 16.38], [0.42, 8.65, 16.38], [4.44, 6.55, 16.38], [1.21, 5.83, 16.38], [3.03, 8.76, 16.78], [-0.0, 3.5, 16.78], [3.03, 1.75, 17.23], [-0.0, 7.01, 17.23], [0.0, 0.0, 18.71], [4.49, 2.26, 18.71], [2.74, 0.23, 18.71], [1.87, 2.76, 18.71], [3.03, 5.26, 18.71], [1.46, 7.52, 18.71], [5.78, 5.49, 18.71], [4.9, 8.02, 18.71], [3.03, 1.75, 20.2], [-0.0, 7.01, 20.2], [3.03, 8.76, 20.65], [-0.0, 3.5, 20.65], [1.4, 1.29, 21.04], [4.25, 0.57, 21.04], [3.45, 3.39, 21.04], [4.44, 6.55, 21.04], [1.21, 5.83, 21.04], [0.42, 8.65, 21.04], [0.0, 0.0, 22.82], [3.03, 5.26, 22.82], [4.66, 9.22, 24.59], [1.82, 9.94, 24.59], [2.62, 7.12, 24.59], [1.63, 3.97, 24.59], [4.85, 4.69, 24.59], [5.65, 1.86, 24.59], [3.03, 1.75, 24.99], [-0.0, 7.01, 24.99], [3.03, 8.76, 25.44], [0.0, 3.5, 25.46], [6.07, 0.03, 27.11], [1.55, 8.21, 26.87], [3.28, 10.26, 26.95], [4.21, 7.74, 26.89], [3.04, 5.23, 26.85], [4.66, 3.03, 26.97], [0.33, 5.03, 26.91], [1.17, 2.48, 26.9], [3.0, 8.74, 28.4], [0.07, 3.48, 28.42], [3.08, 1.5, 29.21], [6.06, 7.18, 28.8], [2.66, 7.0, 29.15], [4.56, 9.29, 29.25], [1.69, 9.76, 29.24], [5.67, 1.9, 29.27], [1.81, 3.83, 29.18], [5.09, 4.78, 29.35], [3.1, 5.21, 30.67], [1.54, 4.22, 43.72], [0.02, 5.09, 41.46], [0.02, 3.34, 40.24], [1.54, 4.22, 38.91], [0.02, 5.09, 37.54], [0.02, 3.33, 36.2], [1.53, 4.2, 34.83], [0.02, 5.08, 33.65], [0.02, 1.59, 43.72], [4.57, 2.46, 41.46], [4.57, 0.71, 40.24], [0.02, 1.59, 38.91], [4.57, 2.46, 37.54], [4.58, 0.71, 36.18], [0.02, 1.58, 34.79], [4.57, 2.46, 33.62], [4.58, 4.22, 43.72], [3.05, 5.09, 41.46], [3.05, 3.34, 40.24], [4.57, 4.22, 38.91], [3.06, 5.09, 37.54], [3.05, 3.33, 36.2], [4.58, 4.2, 34.83], [3.05, 5.09, 33.69], [3.06, 1.59, 43.72], [1.54, 2.46, 41.46], [1.54, 0.71, 40.24], [3.06, 1.59, 38.91], [1.54, 2.46, 37.54], [1.53, 0.71, 36.18], [3.06, 1.58, 34.8], [1.54, 2.46, 33.62], [1.54, 9.48, 43.72], [0.02, 10.35, 41.46], [0.02, 8.6, 40.24], [1.54, 9.47, 38.91], [0.02, 10.35, 37.54], [0.02, 8.61, 36.19], [1.53, 9.47, 34.8], [0.02, 10.35, 33.6], [0.02, 6.85, 43.72], [4.57, 7.72, 41.46], [4.57, 5.97, 40.24], [0.02, 6.84, 38.91], [4.57, 7.72, 37.54], [4.57, 5.97, 36.2], [0.02, 6.84, 34.81], [4.57, 7.71, 33.65], [4.58, 9.48, 43.72], [3.05, 10.35, 41.46], [3.05, 8.6, 40.24], [4.57, 9.47, 38.91], [3.06, 10.35, 37.54], [3.05, 8.6, 36.2], [4.58, 9.47, 34.8], [3.05, 10.35, 33.63], [3.06, 6.85, 43.72], [1.54, 7.72, 41.46], [1.54, 5.97, 40.24], [3.06, 6.84, 38.91], [1.54, 7.72, 37.54], [1.54, 5.97, 36.2], [3.06, 6.85, 34.83], [1.54, 7.72, 33.63]], "relaxed_positions_A": [[0.04, 10.47, 6.68], [4.8, 9.13, 8.16], [2.01, 10.03, 8.0], [2.61, 7.18, 8.19], [1.55, 4.03, 8.21], [4.76, 4.54, 8.25], [5.71, 1.76, 8.16], [3.03, 1.91, 8.64], [0.04, 6.81, 8.51], [3.09, 8.76, 9.0], [6.05, 3.47, 9.02], [6.07, 0.0, 10.59], [1.6, 8.31, 10.46], [3.35, 10.29, 10.5], [4.21, 7.77, 10.49], [3.04, 5.26, 10.34], [4.61, 2.93, 10.54], [0.26, 5.0, 10.5], [1.18, 2.47, 10.53], [3.03, 8.76, 11.99], [0.0, 3.5, 11.99], [3.03, 1.75, 12.44], [0.0, 7.01, 12.44], [2.62, 7.12, 12.83], [4.66, 9.22, 12.83], [1.82, 9.94, 12.83], [5.65, 1.86, 12.83], [1.63, 3.97, 12.83], [4.85, 4.69, 12.83], [0.0, 0.0, 14.61], [3.03, 5.26, 14.61], [3.45, 3.39, 16.38], [1.4, 1.29, 16.38], [4.25, 0.57, 16.38], [0.42, 8.65, 16.38], [4.44, 6.55, 16.38], [1.21, 5.83, 16.38], [3.03, 8.76, 16.78], [0.0, 3.5, 16.78], [3.03, 1.75, 17.23], [0.0, 7.01, 17.23], [0.0, 0.0, 18.71], [4.49, 2.26, 18.71], [2.74, 0.23, 18.71], [1.87, 2.76, 18.71], [3.03, 5.26, 18.71], [1.46, 7.52, 18.71], [5.78, 5.49, 18.71], [4.9, 8.02, 18.71], [3.03, 1.75, 20.2], [0.0, 7.01, 20.2], [3.03, 8.76, 20.65], [0.0, 3.5, 20.65], [1.4, 1.29, 21.04], [4.25, 0.57, 21.04], [3.45, 3.39, 21.04], [4.44, 6.55, 21.04], [1.21, 5.83, 21.04], [0.42, 8.65, 21.04], [0.0, 0.0, 22.82], [3.03, 5.26, 22.82], [4.66, 9.22, 24.59], [1.82, 9.94, 24.59], [2.62, 7.12, 24.59], [1.63, 3.97, 24.59], [4.85, 4.69, 24.59], [5.65, 1.86, 24.59], [3.03, 1.75, 24.99], [0.0, 7.01, 24.99], [3.03, 8.76, 25.42], [0.0, 3.5, 25.44], [6.08, -0.0, 27.05], [1.57, 8.21, 26.87], [3.3, 10.26, 26.93], [4.21, 7.75, 26.91], [3.03, 5.26, 26.81], [4.64, 3.04, 26.98], [0.33, 5.02, 26.91], [1.16, 2.47, 26.92], [3.01, 8.74, 28.4], [0.06, 3.49, 28.41], [3.08, 1.53, 28.93], [6.07, 7.2, 28.82], [2.66, 7.01, 29.19], [4.55, 9.3, 29.27], [1.69, 9.79, 29.19], [5.64, 1.95, 29.31], [1.8, 3.84, 29.17], [5.11, 4.82, 29.38], [3.09, 5.17, 30.64], [1.54, 4.23, 43.69], [0.02, 5.1, 41.43], [0.02, 3.34, 40.21], [1.54, 4.22, 38.88], [0.02, 5.09, 37.53], [0.02, 3.33, 36.18], [1.53, 4.21, 34.84], [0.02, 5.09, 33.66], [0.03, 1.6, 43.69], [4.58, 2.47, 41.43], [4.58, 0.72, 40.21], [0.02, 1.59, 38.88], [4.58, 2.46, 37.53], [4.58, 0.71, 36.16], [0.02, 1.59, 34.81], [4.58, 2.48, 33.65], [4.58, 4.23, 43.69], [3.06, 5.1, 41.43], [3.06, 3.34, 40.21], [4.58, 4.22, 38.88], [3.06, 5.1, 37.54], [3.06, 3.34, 36.17], [4.58, 4.21, 34.84], [3.06, 5.1, 33.7], [3.06, 1.6, 43.69], [1.54, 2.47, 41.43], [1.54, 0.72, 40.21], [3.06, 1.59, 38.88], [1.54, 2.46, 37.53], [1.54, 0.71, 36.16], [3.06, 1.59, 34.81], [1.54, 2.48, 33.65], [1.54, 9.48, 43.69], [0.02, 10.35, 41.43], [0.02, 8.6, 40.21], [1.54, 9.48, 38.88], [0.02, 10.35, 37.53], [0.02, 8.61, 36.16], [1.54, 9.48, 34.81], [0.02, 10.35, 33.63], [0.03, 6.86, 43.69], [4.58, 7.73, 41.43], [4.58, 5.97, 40.21], [0.02, 6.85, 38.88], [4.58, 7.73, 37.53], [4.58, 5.97, 36.17], [0.02, 6.85, 34.83], [4.58, 7.71, 33.66], [4.58, 9.48, 43.69], [3.06, 10.35, 41.43], [3.06, 8.6, 40.21], [4.58, 9.48, 38.88], [3.06, 10.36, 37.53], [3.06, 8.61, 36.17], [4.58, 9.48, 34.81], [3.06, 10.35, 33.64], [3.06, 6.86, 43.69], [1.54, 7.73, 41.43], [1.54, 5.97, 40.21], [3.06, 6.85, 38.88], [1.54, 7.73, 37.53], [1.54, 5.97, 36.17], [3.06, 6.86, 34.84], [1.54, 7.71, 33.66]], "largest_force_eV_per_A": 0.047}, "notes_on_the_results": {"warnings": ["Ba₄Ta₂O₉'s bare levels, and so the dipole, are those of its partly filled plane, and may be far from a real surface's. So may the line-up, where the crystals hardly bond."]}, "run_times": ["structure search with the learned potential PET-MAD and D3 (154 atoms): 336 s on 16 vCPUs (AMD EPYC).", "r²SCAN+rVV10 potentials and edges of a bulk crystal in our DFT code (30 atoms): 9 s on 16 vCPUs (AMD EPYC).", "HSE06 band edges of a bulk crystal in our DFT code (30 atoms): 21 s on 60 vCPUs (AMD EPYC).", "r²SCAN+rVV10 relaxation of a slab in our DFT code, 5 runs (64 to 154 atoms): 43 to 1,271 s each on 16 vCPUs (AMD EPYC, Intel Xeon).", "r²SCAN+rVV10 single point of a slab in our DFT code, 2 runs (154 atoms): 175 to 347 s each on 60 vCPUs (AMD EPYC).", "r²SCAN+rVV10 single point of a slab in our DFT code, 3 runs (64 to 90 atoms): 28 to 177 s each on 16 vCPUs (Intel Xeon)."]}